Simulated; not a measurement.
{"subject": "Segregation of Re to the Σ17 (530)[001] symmetric tilt boundary of Mo (bcc)", "series": ["Guests at the Σ17 (530)[001] symmetric tilt boundary of Mo (bcc), in which the guest changes", "Re at the grain boundaries of Mo (bcc), in which the boundary changes", "Re at the Σ17 (530)[001] symmetric tilt boundary of bcc metals, in which the host changes"], "method": "Plane-wave PAW r²SCAN, at a cutoff of 450 eV, with no spin–orbit coupling, zero-point energy or entropy. The periodic cell has 144 sites and one guest for every 0.87 nm² of the boundary, 9.5 Å from its images. Its size is fixed, and its second boundary, whose atoms are held, is 13.2 Å away. The learned potential PET-MAD proposed forms at the boundary from 22 starts. r²SCAN relaxed 7 of those forms, mostly the likeliest to be lowest. The perfect crystal, in a cell of 128 sites, was searched likewise. The starts had the guest both on sites and in holes, and an atom that it replaces goes to the perfect crystal. A guest beside a vacancy wasn't tried, and a large one may lie lower there. Relaxations ran to 0.015 eV/Å, looser than the program's default, on 4 k-points with a Gaussian smearing of 0.25 eV. Each energy is a single point on 25 k-points, at a smearing of 0.15 eV, with a search for lower electronic states, extrapolated to no smearing. In those the program solves a few k-points and interpolates to the rest, which isn't its default, and the search's trials take a coarser mesh. The other cells' meshes are about as dense. The other methods are such single points on r²SCAN's lowest structures, scaled to their own volume of Mo: PBEsol (330 eV, lengths × 0.9932) and RPBE (330 eV, lengths × 1.008). Neighbours are an element's atoms up to 1.25 times as far as its nearest. A segregation energy is a form's energy less that of the guest's lowest form in the perfect crystal, so a negative one means that the boundary binds it. Whether the guest would dissolve or precipitate isn't tested.", "known_errors": "In our tests on 14 cases in metals, twice the area moved the lowest segregation energy by 0.04 eV on average (6% of the mean size, and at most 0.20 eV), and the change in the work of separation by 0.05 eV on average (5% of the mean size, and at most 0.39 eV). Harder searches on other potentials found a form over 0.05 eV lower, in the bulk or at the boundary, in none of 40 random cases, and on the faces in 1 of 40.", "lab_check": "This sort missed its lab check, of segregation energies in metals. Differences between guests' enthalpies in one metal were off by 0.43 eV, or 139% of their measured size. The median of three of our higher-energy boundaries stood for a polycrystal. Ours is the lowest site's energy at 0 K, while a measurement is made hot, and averages over many sites.", "clean_boundary": {"method": "r²SCAN", "crystal": "bcc", "sigma": 17, "disorientation_deg": 28.07, "energy_J_m2": 2.053, "excess_volume_A": 0.22, "work_of_separation_J_m2": 4.55, "roomiest_hole_radius_A": 2.0, "roomiest_hole_radius_in_the_bulk_A": 1.76, "repeat_in_coincidence_cells": 1, "found_by": "A search of 2,924 trials on interatomic potentials, ranked by the learned PET-MAD, varied the grains' slide, the boundary's number of atoms and its repeat, at the crystal's composition. r²SCAN relaxed the lowest candidates, and this is the lowest of those that ended soundly, or the simplest that ties with it."}, "in_the_perfect_crystal": [{"form": "in place of Mo", "r²SCAN": {"site_without_the_guest": {"neighbours": "14 Mo at a mean 2.91 Å", "Voronoi_volume_A3": 15.6}, "guest_to_neighbours_A": {"Mo": [2.72, 2.72, 2.72, 2.73, 2.73, 2.73, 2.73, 2.73, 3.14, 3.14, 3.14, 3.14, 3.14, 3.14]}, "guest_Voronoi_volume_A3": 15.6, "largest_move_of_the_host_A": 0.01, "guest_Bader_charge_e": -0.83}}], "at_the_boundary": [{"form": "in place of Mo, 0.5 Å from the plane", "such_places_per_nm2": 6.91, "r²SCAN": {"site_without_the_guest": {"neighbours": "8 Mo at a mean 2.73 Å", "Voronoi_volume_A3": 15.9}, "guest_to_neighbours_A": {"Mo": [2.47, 2.51, 2.66, 2.67, 2.75, 2.84, 2.87, 2.98, 3.04]}, "guest_Voronoi_volume_A3": 15.7, "largest_move_of_the_host_A": 0.09, "guest_Bader_charge_e": -0.8, "segregation_energy_eV": -0.31}}, {"form": "in place of Mo, 1.6 Å from the plane (the tightest site)", "such_places_per_nm2": 6.91, "r²SCAN": {"site_without_the_guest": {"neighbours": "8 Mo at a mean 2.71 Å", "Voronoi_volume_A3": 15.4}, "guest_to_neighbours_A": {"Mo": [2.46, 2.56, 2.62, 2.69, 2.69, 2.7, 2.89, 3.01, 3.05]}, "guest_Voronoi_volume_A3": 15.3, "largest_move_of_the_host_A": 0.08, "guest_Bader_charge_e": -0.81, "segregation_energy_eV": -0.25}}, {"form": "in place of Mo, 2.6 Å from the plane", "such_places_per_nm2": 6.91, "r²SCAN": {"site_without_the_guest": {"neighbours": "12 Mo at a mean 2.85 Å", "Voronoi_volume_A3": 15.5}, "guest_to_neighbours_A": {"Mo": [2.52, 2.63, 2.64, 2.7, 2.71, 2.73, 2.76, 2.88, 3.08, 3.09, 3.15]}, "guest_Voronoi_volume_A3": 15.3, "largest_move_of_the_host_A": 0.12, "guest_Bader_charge_e": -0.81, "segregation_energy_eV": -0.11}}, {"form": "in place of Mo, 1.9 Å from the plane", "such_places_per_nm2": 6.91, "r²SCAN": {"site_without_the_guest": {"neighbours": "14 Mo at a mean 2.96 Å", "Voronoi_volume_A3": 16.7}, "guest_to_neighbours_A": {"Mo": [2.64, 2.65, 2.71, 2.73, 2.79, 2.84, 2.86, 2.96, 3.13, 3.16, 3.18, 3.19, 3.2, 3.25]}, "guest_Voronoi_volume_A3": 16.5, "largest_move_of_the_host_A": 0.03, "guest_Bader_charge_e": -0.76, "segregation_energy_eV": -0.08}}, {"form": "in place of Mo, 3.6 Å from the plane", "such_places_per_nm2": 6.91, "r²SCAN": {"site_without_the_guest": {"neighbours": "13 Mo at a mean 2.88 Å", "Voronoi_volume_A3": 15.5}, "guest_to_neighbours_A": {"Mo": [2.57, 2.64, 2.69, 2.71, 2.72, 2.75, 2.76, 2.76, 3.1, 3.11, 3.15, 3.15, 3.21]}, "guest_Voronoi_volume_A3": 15.4, "largest_move_of_the_host_A": 0.07, "guest_Bader_charge_e": -0.81, "segregation_energy_eV": -0.08}}, {"form": "in place of Mo, 3.0 Å from the plane", "such_places_per_nm2": 6.91, "r²SCAN": {"site_without_the_guest": {"neighbours": "14 Mo at a mean 2.93 Å", "Voronoi_volume_A3": 16.2}, "guest_to_neighbours_A": {"Mo": [2.65, 2.72, 2.73, 2.75, 2.75, 2.77, 2.77, 3.03, 3.04, 3.05, 3.14, 3.15, 3.16, 3.18]}, "guest_Voronoi_volume_A3": 16.0, "largest_move_of_the_host_A": 0.03, "guest_Bader_charge_e": -0.79, "segregation_energy_eV": -0.06}}, {"form": "in place of Mo, 0.7 Å from the plane (the roomiest site)", "such_places_per_nm2": 6.91, "r²SCAN": {"site_without_the_guest": {"neighbours": "13 Mo at a mean 2.99 Å", "Voronoi_volume_A3": 17.6}, "guest_to_neighbours_A": {"Mo": [2.66, 2.67, 2.69, 2.72, 2.81, 2.85, 2.91, 3.07, 3.08, 3.19, 3.2, 3.32, 3.32]}, "guest_Voronoi_volume_A3": 17.1, "largest_move_of_the_host_A": 0.1, "guest_Bader_charge_e": -0.68, "segregation_energy_eV": 0.05}}], "lowest_form": {"segregation_energy_eV": {"r²SCAN": -0.31, "PBEsol": -0.31, "RPBE": -0.31}, "agreement": "The methods agree on the sign. In r²SCAN, PBEsol and RPBE the boundary binds the guest. They span 0.00 eV, or 0% of the largest."}, "cohesion": {"method": "The cell is parted at the weakest cut that was found for the clean boundary (others may be as weak) by 13 Å of vacuum, with a dipole correction, and relaxed. The change in the work of separation is the guest's energy on the faces less that in its lowest form at the boundary (Rice and Wang's measure), so a positive one strengthens it and a negative one embrittles it. This is ideal brittle parting, with no plasticity, and it matters only as far as the guest gathers there. r²SCAN relaxed 6 of the potential's forms on the faces.", "lab_check": "This sort passed its lab check, of the sign of a guest's effect on cohesion in metals. Most of those measurements are loose, and the size of the change is unchecked.", "with_the_guest_in_its_lowest_form_on_or_just_under_either_face": {"form": "in place of Mo, 1.1 Å beneath the outermost plane of a face, though open to the vacuum", "r²SCAN": {"site_without_the_guest": {"neighbours": "10 Mo at a mean 2.86 Å"}, "guest_to_neighbours_A": {"Mo": [2.59, 2.59, 2.67, 2.68, 2.72, 2.73, 3.02, 3.04, 3.14, 3.14]}, "largest_move_of_the_host_A": 0.04, "guest_Bader_charge_e": -0.78, "change_in_work_function_eV": 0.0, "segregation_energy_eV": -0.04}, "change_in_work_of_separation_eV_per_guest": {"r²SCAN": 0.28, "PBEsol": 0.28, "RPBE": 0.25}, "at_this_coverage": {"r²SCAN": {"J_m2": 0.05, "percent_of_the_clean_work": 1.1}}, "agreement": "The methods agree on the sign. In r²SCAN, PBEsol and RPBE it raises the work of separation of the boundary. They span 0.03 eV, or 11% of the largest."}, "with_the_guest_left_where_that_cut_finds_it": {"form": "in place of Mo, in the outermost plane of a face", "r²SCAN": {"site_without_the_guest": {"neighbours": "7 Mo at a mean 2.79 Å"}, "guest_to_neighbours_A": {"Mo": [2.54, 2.54, 2.54, 2.55, 2.86, 3.13, 3.13]}, "largest_move_of_the_host_A": 0.03, "guest_Bader_charge_e": -0.71, "change_in_work_function_eV": 0.08, "segregation_energy_eV": 0.2}, "change_in_work_of_separation_eV_per_guest": {"r²SCAN": 0.51, "PBEsol": 0.48, "RPBE": 0.46}, "at_this_coverage": {"r²SCAN": {"J_m2": 0.09, "percent_of_the_clean_work": 2.1}}, "agreement": "The methods agree on the sign. In r²SCAN, PBEsol and RPBE it raises the work of this parting, which isn't the easiest. They span 0.05 eV, or 10% of the largest."}}, "structure": {"about": "The lowest form at the boundary, relaxed in r²SCAN, in Å, from the guest outwards. The boundary is normal to z.", "cell": [[9.452, 0.0, 0.0], [4.726, 9.186, 0.0], [0.0, 0.0, 26.369]], "atoms": "Re 0.00 0.00 0.00; Mo -1.24 0.24 2.12; Mo 1.37 0.49 -2.05; Mo -1.57 -2.15 -0.12; Mo 1.59 -2.14 -0.07; Mo -1.78 0.48 -2.04; Mo 0.75 2.45 1.23; Mo 1.91 0.22 2.13; Mo -0.41 2.62 -1.37; Mo -0.23 -1.71 -2.50; Mo 3.13 0.04 0.01; Mo -3.16 0.05 0.02; Mo 0.38 -1.92 2.48; Mo -2.41 2.48 1.25; Mo 2.75 2.65 -1.39; Mo -2.76 -1.92 2.48; Mo 2.92 -1.70 -2.50; Mo 0.45 0.80 4.18; Mo -0.29 1.02 -4.16; Mo -3.38 -1.70 -2.50; Mo -0.46 -4.39 -1.06; Mo 0.74 -4.53 1.07; Mo 3.54 -1.92 2.48; Mo -1.04 2.92 3.59; Mo 3.90 2.46 1.23; Mo -4.39 0.23 2.13; Mo 1.25 3.16 -3.63; Mo 4.52 0.49 -2.05; Mo 1.29 -1.14 -4.70; Mo -1.12 -1.40 4.71; Mo -2.70 0.80 4.18; Mo 1.25 -3.82 -3.10; Mo 2.11 2.92 3.58; Mo 2.87 1.02 -4.16; Mo -1.89 3.16 -3.62; Mo -1.86 -1.14 -4.70; Mo -4.71 -2.15 -0.10; Mo -1.03 -4.07 3.12; Mo -2.42 -4.54 1.07; Mo -1.90 -3.82 -3.10; Mo 2.03 -1.40 4.71; Mo -3.44 1.02 -4.16; Mo 2.12 -4.06 3.12; Mo 3.60 0.80 4.18; Mo -3.61 -4.41 -1.06; Mo -0.30 -3.29 -5.25; Mo 0.49 -3.54 5.24; Mo -4.27 -1.40 4.71; Mo 4.41 3.16 -3.63; Mo -1.10 1.32 6.33; Mo 5.89 2.64 -1.39; Mo -4.18 -4.07 3.12; Mo 1.28 1.57 -6.33; Mo 0.49 3.48 5.78; Mo -1.87 1.57 -6.33; Mo 2.05 1.32 6.33; Mo 2.85 -3.30 -5.25; Mo -2.66 -3.55 5.24; Mo -0.30 3.73 -5.77; Mo -0.29 -0.60 -6.85; Mo 0.48 -0.84 6.85; Mo -5.01 -1.14 -4.70; Mo 5.26 2.92 3.59; Mo -5.05 -3.82 -3.10; Mo -3.45 -3.29 -5.25; Mo -2.66 3.48 5.78; Mo -5.57 -4.54 1.07; Mo -2.67 -0.84 6.85; Mo 2.85 3.73 -5.77; Mo 2.86 -0.60 -6.85; Mo 3.64 3.48 5.78; Mo -3.45 -0.60 -6.85; Mo 3.63 -0.84 6.85; Mo 4.43 1.57 -6.33; Mo 1.27 -2.75 -7.41; Mo -1.09 -3.00 7.41; Mo -1.88 -2.75 -7.41; Mo -6.75 -4.41 -1.07; Mo 2.06 -3.00 7.41; Mo 5.21 1.32 6.33; Mo -5.81 -3.54 5.24; Mo 0.48 1.86 8.49; Mo -0.28 2.13 -8.47; Mo -1.09 4.02 7.93; Mo -4.24 -3.00 7.41; Mo -2.67 1.86 8.49; Mo 1.30 -0.07 -9.00; Mo -1.10 -0.30 9.02; Mo 1.27 4.28 -7.94; Mo 6.00 3.73 -5.77; Mo 2.06 4.02 7.93; Mo -1.85 -0.07 -9.00; Mo 2.87 2.13 -8.47; Mo -1.88 4.28 -7.94; Mo 2.05 -0.30 9.02; Mo -5.03 -2.75 -7.41; Mo -3.43 2.13 -8.47; Mo 3.63 1.86 8.49; Mo -0.36 -2.18 -9.60; Mo 0.51 -2.45 9.55; Mo -4.25 -0.30 9.02; Mo 4.45 -0.07 -9.00; Mo 4.42 4.28 -7.94; Mo -2.64 -2.45 9.55; Mo 2.79 -2.18 -9.60; Mo 5.21 4.02 7.93; Mo -3.51 -2.18 -9.60; Mo -1.15 2.41 10.68; Mo 1.20 -4.38 -10.06; Mo -0.15 0.52 -11.04; Mo 0.52 4.54 10.08; Mo 1.38 2.66 -10.70; Mo 2.00 2.41 10.68; Mo -1.95 -4.38 -10.06; Mo 0.42 0.22 11.14; Mo -1.77 2.66 -10.70; Mo -5.79 -2.45 9.55; Mo 3.00 0.52 -11.04; Mo -2.73 0.22 11.14; Mo -3.31 0.52 -11.04; Mo 3.67 4.54 10.08; Mo 3.57 0.22 11.14; Mo 4.53 2.66 -10.70; Mo -0.98 -1.94 11.78; Mo -5.10 -4.38 -10.06; Mo 5.15 2.41 10.68; Mo 2.17 -1.94 11.78; Mo 0.96 -1.72 -12.00; Mo -2.19 -1.72 -12.00; Mo -4.14 -1.94 11.78; Mo -0.56 -3.92 -12.12; Mo 0.63 -4.07 12.12; Mo 6.82 4.54 10.08; Mo 2.59 -3.92 -12.12; Mo -2.52 -4.07 12.12; Mo -5.34 -1.72 -12.00; Mo -1.35 0.67 -13.17; Mo -3.71 -3.92 -12.12; Mo 1.80 0.67 -13.17; Mo 0.18 2.88 13.08; Mo -2.97 2.88 13.08; Mo 3.33 2.88 13.08; Mo -5.67 -4.07 12.12; Mo 4.95 0.67 -13.17"}, "run_times": ["relaxations with the learned potential PET-MAD, which propose the guest's sites, 3 runs (128 to 144 atoms): 66 to 175 s each on 16 vCPUs (AMD EPYC, Intel Xeon).", "r²SCAN relaxation, 13 runs (128 to 144 atoms): 177 to 1,054 s each on 8 vCPUs (AMD EPYC, Intel Xeon).", "r²SCAN single point, with a search for lower electronic states, in the DFT code, 9 runs (128 to 144 atoms): 340 to 2,959 s each on 16 vCPUs (AMD EPYC, AMD EPYC 9755, Intel Xeon).", "r²SCAN single point, with a search for lower electronic states, in the DFT code, 2 runs (128 to 144 atoms): 40 to 78 s each on one H200.", "PBEsol stresses of the perfect crystal, for its lattice, in the DFT code (1 atoms): 5 s on 16 vCPUs (AMD EPYC).", "PBEsol single point, with a search for lower electronic states, in the DFT code, 3 runs (128 to 144 atoms): 28 to 38 s each on one H100.", "PBEsol single point, with a search for lower electronic states, in the DFT code, 2 runs (128 to 144 atoms): 21 to 37 s each on one H200.", "RPBE stresses of the perfect crystal, for its lattice, in the DFT code (1 atoms): 4 s on 16 vCPUs (AMD EPYC).", "RPBE single point, with a search for lower electronic states, in the DFT code, 2 runs (128 to 144 atoms): 21 to 31 s each on one H200.", "RPBE single point, with a search for lower electronic states, in the DFT code, 3 runs (128 to 144 atoms): 17 to 33 s each on one H100.", "PBEsol single point, with a search for lower electronic states, in the DFT code, 2 runs (144 atoms): 450 to 479 s each on 16 vCPUs (AMD EPYC, Intel Xeon).", "RPBE single point, with a search for lower electronic states, in the DFT code, 2 runs (144 atoms): 415 to 1,430 s each on 16 vCPUs (AMD EPYC, Intel Xeon).", "r²SCAN relaxation, in which at least one calculation stopped for want of memory: 581 s on 8 vCPUs (AMD EPYC).", "r²SCAN relaxation (144 atoms): 20 s on one H200.", "r²SCAN relaxation, 7 runs (144 to 145 atoms): 304 to 640 s each on 16 vCPUs (AMD EPYC, Intel Xeon).", "r²SCAN single point, with a search for lower electronic states, in the DFT code, in which at least one calculation stopped for want of memory, 3 runs: 157 to 281 s each on 16 vCPUs (AMD EPYC, Intel Xeon).", "r²SCAN single point, with a search for lower electronic states, in the DFT code, 3 runs (144 atoms): 878 to 1,556 s each on 32 vCPUs (AMD EPYC 9755, Intel Xeon)."]}